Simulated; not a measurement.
{"formula": "Y4PtAg3", "space_group": "Pmm2", "property": "plasma frequency and Fermi velocity", "method": {"name": "r²SCAN", "program": "The DFT code and BoltzTraP2 26.3.1", "known_error": "In our tests on 28 metals, its plasma frequencies missed the measured ones by 13% in the median and were mostly too high, most of all in the magnets Fe and FeSn, at 1.7 and 2.6 times the measured."}, "notes": ["BoltzTraP2 interpolated the bands from 196 irreducible k-points. The sums over the Fermi surface are at 300 K, without spin–orbit coupling. The plasma frequency is Drude's, unscreened. All electrons are taken to have one mean free path λ, which isn't calculated. Correlations that make electrons heavier are left out."], "structure": {"cell": {"a": 3.757, "b": 4.72, "c": 10.81}, "sites": [["Y", "1a", 0, 0, 0], ["Y", "1b", 0, 0.5, 0.2938], ["Y", "1c", 0.5, 0, 0.5256], ["Y", "1d", 0.5, 0.5, 0.7882], ["Pt", "1a", 0, 0, 0.7352], ["Ag", "1b", 0, 0.5, 0.5692], ["Ag", "1c", 0.5, 0, 0.2317], ["Ag", "1d", 0.5, 0.5, 0.0703]], "relaxed_in": "r²SCAN", "starting_structure": "a guess, made by putting other elements into a known structure and scaling its cell"}, "values": {"plasma_frequency_eV": 3.55, "rms_fermi_velocity_1e5_m_per_s": 4.15, "resistivity_times_mean_free_path_1e-16_ohm_m2": 17.2, "lowest_plasma_frequency_eV": 2.74, "highest_plasma_frequency_eV": 4.06, "resistivity_times_mean_free_path_along_best_axis_1e-16_ohm_m2": 13.3, "resistivity_times_mean_free_path_along_worst_axis_1e-16_ohm_m2": 29.3}, "ground_state": {"method": "r²SCAN", "program": "dft", "energy_above_hull_meV_per_atom": 15, "magnetic_order": "none"}, "notes_on_the_results": {"notes": ["The plasma frequency is 4.06 eV along b, 3.72 along a and 2.74 along c, with a root mean square of 3.55. On their own k-mesh, these sums have 0.67 states per eV and atom at the Fermi level.", "The resistivity times λ is 13.3 × 10⁻¹⁶ Ω m² along b, 15.4 along a and 29.3 along c, with a harmonic mean of 17.2."]}, "run_times": {"this_property": ["r²SCAN single point with band energies (8 atoms, 240 k-points, bands at 80 k-points): 27 s on 4 vCPUs (Intel Xeon).", "r²SCAN single point with band energies, 2 runs (8 atoms, 240 k-points): 12 s (bands at 196 k-points) and 29 s (bands at 320 k-points) on 16 vCPUs (AMD EPYC).", "BoltzTraP2, band interpolation and Boltzmann transport, 2 runs (8 atoms): 3 s (8 bands, 196 irreducible k-points) and 4 s (7 bands, 80 irreducible k-points) on 4 vCPUs (AMD EPYC).", "Together these used 13 vCPU-minutes."]}}